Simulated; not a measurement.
{"reaction": "WCp2 + SiH2Cl2 → WH(SiHCl2)Cp2", "what": "Oxidative addition in the gas: the metal inserts into the Si–H bond of SiH2Cl2.", "abbreviations": {"Cp": "cyclopentadienyl, C5H5"}, "about": "One reaction of two uncharged molecules in the gas. The first is a precursor for atomic layer or chemical vapour deposition, a fragment of one or the product of its earlier exchanges, and the other a co-reactant, etchant, by-product or radical that it may meet. Such reactions run where doses overlap, and are only analogues of those on a surface. The reaction was listed by rule, so the same pair may react faster in another way, and its molecules may never have been made. Each is taken as a monomer, though some, such as BH3 and many of Al's, dimerise. Formulas show which atoms are joined, and no multiple bonds.", "method": {"program": "PySCF 2.15.1, in Gaussian basis sets with density fitting. Elements beyond Kr have scalar-relativistic core potentials, and lighter ones no relativity.", "search": "The learned potential OrbMol-v2 searched each molecule's shapes, conformers and spins. It sought the path from random guesses with the bonds half made, and by drawing the free molecules together, and followed each saddle down on both sides. Isomers of one complex are taken to interconvert freely.", "structures": "The lowest few forms of each molecule and the lowest path's saddles were relaxed in ωB97X-D3(BJ), in def2-TZVP with def2-SVP on C and H. So were that path's intermediates, and the reactants' complex and the deepest one where the potential binds them by over 34 kJ/mol, in one whole spin. That functional also gave the harmonic vibrations (by finite differences), the dipoles, the Mayer bond orders and the Hirshfeld charges, whose free atoms are spherical, spin-restricted Hartree–Fock ones.", "energies": "Single points on those structures in def2-TZVPD, with no counterpoise correction. ωB97M-V is the main method, and each molecule has the spin that is lowest in it. Open shells are unrestricted, and so is a singlet saddle, pair's complex or molecule with a partly filled d shell, where ωB97X-D3(BJ) finds that lower. Those states were tested for stability only in that functional, from which the others start. The d⁰ molecules of Cr, Ru and Os were tested too, unless a doubt says otherwise, but are taken as open shells only where all four functionals prefer that by 8 kJ/mol or more, since exact exchange favours it. Other singlet molecules are restricted and untested. r²SCAN has no exact exchange, and usually puts barriers too low. Spin–orbit coupling is left out, but for the levels of free O, OH and halogen atoms, which are from separate first-order PBE0 runs in our DFT code.", "thermal_terms": "Ideal gases at 1 bar, of rigid rotors with unscaled harmonic vibrations, each in one conformer. The entropy of modes under about 100 cm⁻¹ is damped by Grimme's formula. All the methods share these terms.", "rates": "Transition-state theory from the free reactants over each saddle, with Eckart's tunnelling. That is in series with their meeting, as hard spheres 5 Å across, and with the products' parting, by detailed balance with such a meeting (or for a single product, with its falling apart at kT/h). They're forward rates, in the limit of high pressure, with any complex in a steady state. An error of 10 kJ/mol changes one eightfold at 300 °C. The shared entropies' error can be tenfold too, and isn't in the spread."}, "known_errors": ["Against measurements on small molecules, ωB97M-V missed three of our five marks. Its reaction enthalpies are off by 7 kJ/mol on average (8%) in 27 cases with no transition metal, which passed, and by 20 (24%) in 14 with one, which missed. Its 16 rates of abstraction are off threefold on average, which passed. Its 12 other rates are off twentyfold, and their changes between like cases by 106%, which missed. The worst are its only two of transition metals: Ti(NMe2)4 with NH3 is ten million times too slow, for no known reason, and Fe(CO)4 with H2, which changes spin, 20,000 times too fast. Its 20 activation energies are off by 7 kJ/mol (42%), which missed. In that order CCSD(T), which lacks that Ti case, is off by 6%, 16%, elevenfold, eightfold and 21%. Four more cases have no calculated rate. Nearly all the rates are of silanes and germanes, and none is of Mo, W, Ru, Rh or Ir, nor of an exchange between centres, a silylation, an addition to an oxo or a transfer of O.", "In 47 random cases with a rate, most of them small, a separate search from other random starts gave one over ten times higher in 1 (2%), by 300,000 times, and over ten times lower in 2.", "DFT refines only the potential's lowest saddle for a stage, unless that fails. "], "molecules": {"WCp2": {"spin": "triplet", "other_spins_over_it_kJ_mol": {"singlet, as one determinant that mixes spins (⟨S²⟩ is 0.99 in ωB97M-V), so the pure spin's gap can be twice this": {"ωB97M-V": 17.7, "PW6B95-D3(BJ)": 16.2, "PBE0-D3(BJ)": 18.0, "r²SCAN-D4": 18.8}}, "charges_e": ["W +0.20"], "dipole_D": 0.37, "symmetry_number": 10}, "SiH2Cl2": {"spin": "singlet", "reacting_bonds": ["Si–H 1.47 Å, order 0.94"], "charges_e": ["Si +0.35"], "dipole_D": 1.23, "symmetry_number": 2}, "WH(SiHCl2)Cp2": {"spin": "singlet", "reacting_bonds": ["W–Si 2.47 Å, order 0.95", "W–H 1.70 Å, order 0.84"], "charges_e": ["W +0.15"], "dipole_D": 6.13, "symmetry_number": 1}}, "the_parted_bond_in_the_product": "Si–H 2.48 Å, order 0.02", "reaction_enthalpy_at_298_K_kJ_mol": {"ωB97M-V": -227.3, "PW6B95-D3(BJ)": -240.0, "PBE0-D3(BJ)": -235.5, "r²SCAN-D4": -221.4, "range": "18.6 kJ/mol, 8% of their mean size", "signs": "agree"}, "of_which_zero_point_kJ_mol": 12.6, "reaction_entropy_at_298_K_J_mol_K": -185.2, "ωB97M-V_reaction_free_energy_at_1_bar_kJ_mol": {"100 °C": -157.9, "200 °C": -139.0, "300 °C": -120.3, "400 °C": -101.7}, "paths": [{"whole_spin": "singlet", "tries": 88, "path": "The lowest found. A lower one may exist.", "stages": [{"saddle_between": "the reactants' complex and the product, by descents in DFT", "imaginary_mode_cm-1": "210i", "enthalpy_over_the_free_reactants_at_298_K_kJ_mol": {"ωB97M-V": 16.5, "PW6B95-D3(BJ)": 3.7, "PBE0-D3(BJ)": 8.0, "r²SCAN-D4": 13.8, "range": "12.8 kJ/mol, 122% of their mean size", "signs": "agree"}, "of_which_zero_point_kJ_mol": 2.4, "entropy_at_298_K_J_mol_K": -175.4, "parting": ["Si–H 1.48 Å, order 0.85"], "forming": ["W–Si 3.30 Å, order 0.16", "W–H 2.41 Å, order 0.09"], "charge_on_the_first_reactants_atoms_e": 0.1, "spin_on_them": 0.09}]}, {"whole_spin": "triplet", "tries": 208, "path": "The lowest found. A lower one may exist.", "stages": [{"imaginary_mode_cm-1": "284i", "enthalpy_over_the_free_reactants_at_298_K_kJ_mol": {"ωB97M-V": 1.5, "PW6B95-D3(BJ)": -16.3, "PBE0-D3(BJ)": -16.4, "r²SCAN-D4": -11.9, "range": "17.9 kJ/mol, 155% of their mean size", "signs": "too near zero to tell"}, "of_which_zero_point_kJ_mol": 4.0, "entropy_at_298_K_J_mol_K": -176.6, "parting": ["Si–H 1.68 Å, order 0.52"], "forming": ["W–Si 2.51 Å, order 0.74", "W–H 2.00 Å, order 0.36"], "other_bonds_between_the_two": ["C–Si 2.83 Å, order 0.13"], "charge_on_the_first_reactants_atoms_e": 0.38, "spin_on_them": 1.79}]}], "rates": {"whole_spin": "triplet", "°C": [100, 200, 300, 400], "log10_rate_constant_cm3_per_molecule_and_s": {"ωB97M-V": [-15.9, -15.7, -15.5, -15.4], "PW6B95-D3(BJ)": [-13.4, -13.7, -13.9, -14.0], "PBE0-D3(BJ)": [-13.4, -13.7, -13.9, -14.0], "r²SCAN-D4": [-14.0, -14.2, -14.3, -14.3], "range": [2.5, 2.0, 1.6, 1.4]}, "ωB97M-V_log10_chance_per_collision": [-6.3, -6.1, -6.0, -5.9], "ωB97M-V_limited_at_300_°C_by": "a saddle", "ωB97M-V_tunnelling_factor_at_the_highest_saddle": [1.0, 1.0, 1.0, 1.0]}, "doubts": ["A single product has to lose its energy in collisions, so at a reactor's low pressure the rate can be far lower, or the product may fall apart in another way.", "An open 5d shell has strong spin–orbit coupling, which is left out, and can move these energies by tens of kJ/mol.", "Some of these results are doubtful; see the notes after them."], "notes_on_the_results": {"doubts": ["The singlet saddle mixes spins (⟨S²⟩ is 0.97 in ωB97M-V, for 0), so one determinant describes it poorly, and nothing was projected out.", "On the potential the triplet saddle's descent towards the products stops in a strained form, about 22 kJ/mol over them. The way between the two wasn't sought, so the barrier may be higher.", "The rate is the triplet path's, which the products in their lowest spins can reach only by a change of spin. That crossing wasn't calculated, and can make it far slower, unless they can first form in that spin at little cost.", "Its highest saddle lies below the free reactants in electronic energy, where transition-state theory overstates the rate. No barrier was sought on the way into the complex before it."]}, "run_times": ["search over shapes, conformers and spins, with the learned potential OrbMol-v2, 2 runs (5 to 21 atoms): 13 to 312 s each on 4 vCPUs (AMD EPYC, Intel Xeon).", "ωB97X-D3(BJ) relaxations and vibrations, and single points in four functionals, in PySCF (21 atoms): 5,001 s on 8 vCPUs (AMD EPYC).", "ωB97X-D3(BJ) relaxations and vibrations, and single points in four functionals, in PySCF (5 atoms): 66 s on 4 vCPUs (AMD EPYC).", "search over shapes, conformers and spins, with the learned potential OrbMol-v2 (26 atoms): 153 s on 16 vCPUs (Intel Xeon).", "ωB97X-D3(BJ) relaxations and vibrations, and single points in four functionals, in PySCF (26 atoms): 6,426 s on 16 vCPUs (Intel Xeon).", "search for a reaction's path, with the learned potential OrbMol-v2, 3 runs (26 atoms): 991 to 1,642 s each on 16 vCPUs (AMD EPYC).", "ωB97X-D3(BJ) single points along a path, and a saddle search from its top, in PySCF (26 atoms): 16,438 s on 16 vCPUs (AMD EPYC).", "ωB97X-D3(BJ) saddle search and vibrations, and single points in four functionals, in PySCF (26 atoms): 5,170 s on 16 vCPUs (AMD EPYC).", "ωB97X-D3(BJ) relaxation of a complex, its vibrations, and single points in four functionals, in PySCF (26 atoms): 6,870 s on 16 vCPUs (AMD EPYC)."]}